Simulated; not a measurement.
{"formula": "Y2Zr", "space_group": "C2/m", "property": "orbital make-up of the electronic states", "method": {"name": "r²SCAN, with Löwdin's projections of the states", "program": "our DFT code", "known_error": "In our tests on 61 crystals, our DFT code and VASP agreed within 0.05 eV on a centre and 1 point on a share nine times in ten, but another choice of orbitals often changes a share by 10 to 60% of itself, and typically moves a centre by 0.1 eV, or by 0.3 for an early metal's d and 0.7 for a metal's p."}, "notes": ["Our DFT code projects the states on free atoms' orbitals, made orthogonal by Löwdin's method, and our own script averages over energy, so counts and shares are approximate.", "A shell's centre is the mean energy of the middle 80% of its filled states, over all its element's atoms, and its marks are the means around their 10% and 90% points. Its count includes its share of the bonds, so a formally empty shell has one too.", "Energies are from the Fermi level, and states are counted down to −17 eV. A shell may have gaps between its marks, so its centre is a mean and needn't be a level. Weight in a distant band can pull a mark far out, and the centre too.", "Densities of states are of both spins, and are converged to about 5%, except beside narrow peaks and in dips. Those at the Fermi level are averaged over about 0.1 eV, so beside a steep edge they take in its tail.", "The rest of the states lies in shells that aren't named, such as most elements' outer s, or in no orbital, as between the atoms. Most metals' empty p shells aren't projected on, so their neighbours' counts and shares take in part of that weight.", "The d shell of Y is wide enough to take in part of the neighbours' states, so its weight in the filled states and at the Fermi level can be too high."], "caution": "The crystal's structure or ground state is in some doubt; see the notes after the results.", "values": {"filled_shells": {"Y 4d": {"electrons_per_atom": 2.1, "centre_eV": -1.06, "lower_mark_eV": -2.2, "upper_mark_eV": -0.2}, "Zr 4d": {"electrons_per_atom": 3.0, "centre_eV": -0.96, "lower_mark_eV": -2.0, "upper_mark_eV": -0.2}}, "states_at_the_fermi_level_per_eV_per_atom": 0.85, "mean_states_per_eV_per_atom_in_ranges_from_the_fermi_level": {"−1.5 to 0 eV": 1.33, "−0.3 to 0 eV": 1.19, "0 to 0.3 eV": 0.86, "0 to 1.5 eV": 1.4}, "shares_at_the_fermi_level_percent": {"Y 4d": 54, "Zr 4d": 34, "the rest": 11}, "states_at_the_fermi_level_per_eV_per_atom_of_its_element": {"Y 4d": 0.69, "Zr 4d": 0.87}}, "structure": {"cell": {"a": 12.807, "b": 3.51, "c": 8.087, "beta": 102.79}, "sites": [["Y", "4i", 0.13, 0, 0.0328], ["Y", "4i", 0.1844, 0, 0.6361], ["Zr", "4i", 0.4733, 0, 0.681]], "relaxed_in": "r²SCAN", "starting_structure": "a guess, made by putting other elements into another crystal's structure, and relaxing or resizing it with learned potentials"}, "ground_state": {"method": "r²SCAN", "program": "our DFT code", "energy_above_hull_meV_per_atom": 94, "magnetic_order": "antiferromagnetic", "kind_of_order_is_decided_in_this_method": false}, "notes_on_the_results": {"notes": ["Within 1.5 eV of the Fermi level the density of states, per eV and atom and averaged over about 0.1 eV, is highest (2.25) at +1.30 eV. Within 1.5 eV of the Fermi level it is lowest (0.85) at +0.30 eV.", "The remaining notes are on the crystal's structure and ground state.", "The magnetic order is undecided, since the lowest states are too close to rank with confidence. DFT often gives a metal weak moments that the real one lacks, so this one's may not be real."]}, "run_times": {"this_property": ["Our DFT code, r²SCAN single point with density of states (12 atoms, 11×11×11 k-mesh, 19×19×19 k-mesh for the density of states, spin-polarised): 11 min on 16 vCPUs (Intel Xeon)."]}}